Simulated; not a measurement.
{"property": "ideal shear strength", "host": "RuAl2", "host_structure": "C54", "load": "shear on (0 0 1) along [1 1 0]", "series": ["Ideal strengths of C54 RuAl2", "The ideal strength of C54 crystals in shear on (0 0 1) along [1 1 0]"], "definition": "The crystal's (0 0 1) planes, whose normal is z, are sheared evenly towards [1 1 0], which is x, with its atoms and the other five stresses relaxed. The ideal strength is the first peak of the true stress against the engineering strain, along a path that keeps the cell's periodicity and the symmetry that the load leaves. It is an upper bound for a crystal with no defects, and real ones usually fail far below it.", "method": "r²SCAN, PBEsol and RPBE each relaxed the crystal and followed its own path, in VASP 6.6.1 (a patched build), in a cell of 6 atoms with 1,296 k-points and Gaussian smearing of 0.1 eV. All values are from plane waves to 600 eV and the PAW datasets Ru_sv_GW and Al. Stresses were corrected for the basis's Pulay stress. An optimiser of ours relaxed whatever the load's symmetry leaves free, until what was left should change the stress by about 1% or 0.02 GPa, though a point, even the peak, can be some 6% high where the crystal is about to give way. The highest point was then nudged, within that symmetry, and relaxed again more tightly. A fall of under 2% or 0.03 GPa isn't counted as a peak. The peak is the highest calculated point, so its strain can be off by half a step, and its stress can be about 2% low. HSE06 is a single point at r²SCAN's peak, on 32 k-points. Its stress is the slope of its energy along that path, with r²SCAN's change to the finer mesh added, so it only estimates its own peak. The runs had no spin, and at the highest stress a start from parallel moments found no lower state. r²SCAN's path was tested near its highest stress, and further back if it was unstable there. The test took the phonons by finite displacements (Phonopy), at the 6 wavevectors of a supercell of 36 atoms with 48 k-points, and long waves in every direction from the elastic constants under that stress. It misses instabilities at other wavevectors, and any that has healed by that strain. Wavevectors are in the conventional cell's reciprocal vectors. Gaps are those on the k-mesh. There is no spin–orbit coupling, zero-point motion or temperature.", "known_errors": "On the cases calculated so far, the main method missed its check against published measurements, most of them taken from abstracts or at second hand: a crystal's lowest limit in shear differed from the stress at an indenter's first pop-in by 38% (1.9 GPa) at the median of 22 crystals, and was the higher in 12, and the order was right in 83% of the pairs whose measurements differ by over 30%. In a sample of cases, a finer k-mesh with less smearing moved most peaks by under 1%, but several metals' by up to 7%. Where a curve pauses, the mesh can also decide whether that pause counts as the first peak, and so change the value severalfold. Single points in a second code, our DFT code, on the same structures gave most peak stresses within 2%, and all over 1 GPa within 6%. Where PBEsol's peak was estimated in the same way as HSE06's, as a test, it missed that functional's own by 1% at the median, but by over 10% in a few cases.", "peak_stress_GPa": {"r2SCAN": 15.4, "PBEsol": 14.4, "RPBE": 13.3, "HSE06": 18.1}, "agreement": "The methods span 4.8 GPa, or 31% of their mean size.", "strain_at_the_peak_percent": {"r2SCAN": 28.0, "PBEsol": 28.0, "RPBE": 28.0}, "how_the_path_ends": {"r2SCAN, PBEsol and RPBE": "The stress passes through a smooth peak."}, "earlier_instability": "In r²SCAN no tested phonon or long wave is clearly unstable at a strain of 24.5%, where the stress is 99% of its highest.", "peak_stress_over_modulus_under_this_load_r2SCAN": 0.18, "unstrained_crystal": {"space_group": "Fddd (70)", "conventional_cell_to_which_the_indices_refer": {"r2SCAN": {"a_ang": 7.974, "b_ang": 4.703, "c_ang": 8.778}, "PBEsol": {"a_ang": 7.978, "b_ang": 4.703, "c_ang": 8.773}, "RPBE": {"a_ang": 8.1, "b_ang": 4.763, "c_ang": 8.883}}, "modulus_under_this_load_from_the_elastic_constants_r2SCAN_GPa": 86, "the_same_from_a_parabola_through_the_path's_first_three_points_r2SCAN_GPa": 86, "structure_r2SCAN": {"cell_ang": [[3.434, -2.025, -4.389], [1.195, 2.025, -4.389], [4.629, 0.0, 0.0]], "atoms_ang": ["Ru 0.000 0.000 0.000", "Ru 6.943 0.000 -6.584", "Al 3.455 0.692 -4.389", "Al 5.803 -0.692 -4.389", "Al 3.488 -0.692 -2.195", "Al 1.140 0.692 -2.195"]}}, "path_r2SCAN": {"columns": ["strain_percent", "stress_GPa", "energy_meV_per_atom", "volume_change_percent", "strain_along_z_percent", "the_Al–Al_bond_that_stretches_most_ang", "gap_eV"], "rows": ["0.0 | 0.0 | 0.0 | 0.0 | 0.0 | 2.595 | 0.17", "1.4 | 1.21 | 0.7 | 0.0 | 0.0 | 2.598 | 0.17", "3.5 | 3.01 | 4.5 | 0.0 | 0.0 | 2.602 | 0.14", "7.0 | 5.97 | 17.9 | 0.1 | 0.1 | 2.615 | 0.0", "10.5 | 8.76 | 40.0 | 0.2 | 0.2 | 2.634 | 0.0", "14.0 | 11.2 | 69.8 | 0.3 | 0.4 | 2.66 | 0.0", "17.5 | 12.9 | 105.8 | 0.5 | 0.8 | 2.697 | 0.0", "21.0 | 14.1 | 145.6 | 0.7 | 1.3 | 2.741 | 0.0", "24.5 | 15.3 | 189.3 | 1.0 | 2.0 | 2.799 | 0.0", "28.0 | 15.4 | 235.2 | 1.4 | 2.7 | 2.882 | 0.0", "29.8 | 15.4 | 258.1 | 1.6 | 3.2 | 2.93 | 0.0"]}, "tests_of_stability_r2SCAN": {"columns": ["strain_percent", "lowest_phonon", "stiffness_of_the_softest_long_wave_GPa"], "rows": ["24.5 | 3.06 THz at q = (1, 0, 0) | 15.6"]}, "path_PBEsol_strain_percent_and_stress_GPa": "0.0 0.0; 1.4 1.12; 3.5 2.8; 7.0 5.53; 10.5 8.07; 14.0 10.3; 17.5 11.8; 21.0 13.1; 24.5 14.2; 28.0 14.4; 29.8 14.4; 30.6 14.0", "path_RPBE_strain_percent_and_stress_GPa": "0.0 0.0; 1.4 1.04; 3.5 2.6; 7.0 5.15; 10.5 7.52; 14.0 9.61; 17.5 11.0; 21.0 12.2; 24.5 13.2; 28.0 13.3; 29.8 13.3", "at_the_highest_stress_r2SCAN": {"space_group": "P-1 (2)", "stresses_xx_yy_zz_yz_xz_xy_GPa_tension_positive": [0.01, 0.0, 0.0, 0.01, 15.4, 0.01], "bonds_in_the_cell_with_their_lengths_unstrained_and_here_ang": ["1 Al–Al: 2.60 to 2.88", "2 Ru–Al: 2.57 to 2.82", "2 Ru–Al: 2.57 to 2.75", "1 Al–Al: 2.60 to 2.73", "2 Ru–Al: 2.57 to 2.69", "1 Al–Al: 2.60 to 2.68", "2 Ru–Al: 2.62 to 2.67", "7 more sets", "2 Al–Al: 2.67 to 2.61", "2 Ru–Al: 2.72 to 2.65", "2 Ru–Al: 2.72 to 2.63"], "new_neighbours_ang": ["2 Al–Al: 2.70", "1 Ru–Ru: 2.74", "2 Al–Al: 2.90", "1 Ru–Ru: 2.91"], "structure": {"cell_ang": [[2.278, -1.838, -4.51], [-0.109, 2.16, -4.51], [4.627, 0.0, 0.0]], "atoms_ang": ["Ru -0.084 -0.109 -0.009", "Ru 5.181 0.351 -6.756", "Al 2.080 0.702 -4.493", "Al 4.482 -0.652 -4.537", "Al 3.016 -0.461 -2.272", "Al 0.615 0.894 -2.228"]}}, "gaps_there_on_HSE06's_mesh_eV": {"HSE06": 0.0, "r2SCAN": 0.0}, "run_times": ["r²SCAN relaxation of the crystal, in VASP (6 atoms): 1,111 s on 16 vCPUs (AMD EPYC).", "r²SCAN relaxations along the path, in VASP, 6 runs (6 atoms): 1,370 to 2,998 s each on 16 vCPUs (AMD EPYC).", "r²SCAN single point at the peak, and a trial of moments, in VASP (6 atoms): 1,464 s on 16 vCPUs (AMD EPYC).", "HSE06 single point at the peak, in VASP (6 atoms): 373 s on 32 vCPUs (AMD EPYC).", "r²SCAN single point at the peak, in VASP (6 atoms): 36 s on 16 vCPUs (AMD EPYC).", "r²SCAN phonons and stiffness of the unstrained crystal, in VASP (36 atoms): 3,936 s on 32 vCPUs (AMD EPYC).", "r²SCAN phonons and stiffness of the strained crystal, in VASP (36 atoms): 10,831 s on 32 vCPUs (AMD EPYC).", "PBEsol relaxation of the crystal, in VASP (6 atoms): 169 s on 16 vCPUs (AMD EPYC).", "PBEsol relaxations along the path, in VASP, 3 runs (6 atoms): 1,402 to 1,766 s each on 16 vCPUs (AMD EPYC).", "RPBE relaxation of the crystal, in VASP (6 atoms): 170 s on 16 vCPUs (AMD EPYC).", "RPBE relaxations along the path, in VASP, 3 runs (6 atoms): 1,203 to 2,917 s each on 16 vCPUs (AMD EPYC)."]}